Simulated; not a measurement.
{"formula": "Ba3Ca3Mn2N8", "space_group": "P2_12_12_1", "property": "effective masses", "method": {"name": "r²SCAN without spin–orbit coupling or phonons, as the bare bands' conductivity masses, averaged over each edge's carriers at 300 K", "program": "The DFT code and BoltzTraP2 26.3.1", "known_error": "Our tests don't cover masses that fail their checks, or that are from a gap under 0.1 eV."}, "notes": ["Carrier masses, by BoltzTraP2 on the DFT code's bands in r²SCAN without spin–orbit coupling, whose gap is 0.07 eV. They are averaged over the carriers in all of a band edge's valleys at 300 K, with one relaxation time. Below, k is in the reciprocal axes of the conventional cell. The figures in these notes are only a guide, and aren't given as values.", "The remaining notes are on the crystal's structure and ground state.", "r²SCAN can choose the wrong magnetic order, or give one to a crystal that really has none."], "caution": "Some of these results are doubtful; see the notes after them.", "structure": {"cell": {"a": 9.343, "b": 9.996, "c": 11.41}, "sites": [["Ba", "4a", 0.0701, 0.005, 0.3668], ["Ba", "4a", 0.0741, 0.5142, 0.6289], ["Ba", "4a", 0.1228, 0.7227, 0.8951], ["Ca", "4a", 0.142, 0.2105, 0.1143], ["Ca", "4a", 0.209, 0.6264, 0.3553], ["Ca", "4a", 0.2188, 0.1304, 0.6476], ["Mn", "4a", 0.0369, 0.845, 0.6279], ["Mn", "4a", 0.0425, 0.3465, 0.3606], ["N", "4a", 0.0546, 0.9805, 0.086], ["N", "4a", 0.0671, 0.4652, 0.9344], ["N", "4a", 0.0726, 0.7432, 0.216], ["N", "4a", 0.0742, 0.2425, 0.7904], ["N", "4a", 0.1229, 0.2606, 0.4754], ["N", "4a", 0.1246, 0.7562, 0.5189], ["N", "4a", 0.1651, 0.9114, 0.7214], ["N", "4a", 0.1722, 0.4018, 0.2626]], "relaxed_in": "r²SCAN", "starting_structure": "a guess, made by putting other elements into another crystal's structure, and relaxing or resizing it with learned potentials"}, "values": {"electron_mass_mₑ": null, "hole_mass_mₑ": null}, "ground_state": {"method": "r²SCAN", "program": "dft", "energy_above_hull_meV_per_atom": 0, "magnetic_order": "ferromagnetic"}, "notes_on_the_results": {"notes": ["Electrons, whose edge lies at a point near k = (0, 0.33, 0.25): 4.43 mₑ along c, 4.52 along a and 8.56 along b, with a harmonic mean of 5.32. Their density-of-states mass, that of one band with both spins which would hold as many carriers as all their valleys do, is 6.98 mₑ. At the edge's own wavevector, the next band of its spin lies 0.05 eV higher. Among the states within 0.1 eV of the edge, that vertical distance falls to zero. The other spin's edge lies about 0.45 eV higher.", "Holes, whose edge lies at Γ: 7.27 mₑ along a, 8.79 along c and 13.0 along b, with a harmonic mean of 9.14. Their density-of-states mass, that of one band with both spins which would hold as many carriers as all their valleys do, is 6.84 mₑ. At the edge's own wavevector, the next band of its spin lies 0.02 eV lower. Among the states within 0.1 eV of the edge, that vertical distance falls to zero. The other spin's edge lies about 1.31 eV lower.", "With a gap under 0.1 eV the masses are unsure, since a slight error in the levels could close it, or change a light mass greatly.", "The remaining notes are on the crystal's structure and ground state.", "Calculated moments can open a gap as narrow as this crystal's in one that is really a metal, as r²SCAN's do in TaSe₂, though a real gap may also be wider."]}, "run_times": {"this_property": ["r²SCAN single point with band energies, 9 runs (64 atoms, 108 k-points, spin-polarised): from 3.9 min (bands at 38 k-points) to 17 min (bands at 160 k-points) on 16 vCPUs, summing to 92 min.", "BoltzTraP2, band interpolation and Boltzmann transport (64 atoms, 18 bands, 371 irreducible k-points): 6 s on 4 vCPUs (AMD EPYC).", "Together these used 24 vCPU-hours."]}}